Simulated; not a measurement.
{"formula": "K4RhO4", "space_group": "C2/m", "property": "effective masses", "method": {"name": "r²SCAN without spin–orbit coupling or phonons, as the bare bands' conductivity masses, averaged over each edge's carriers at 300 K", "program": "The DFT code and BoltzTraP2 26.3.1"}, "notes": ["A carrier's mass is the harmonic mean over directions.", "The distance to the next band is the least at one k-point, among the states within 0.1 eV of the edge.", "The masses are averaged over magnetic domains.", "The moments are held in their order, which a real crystal may have lost at 300 K. Another order, even of nearly the same energy, can halve or double a heavy mass.", "Values are capped at 50 mₑ. A heavier mass is only rough, and the interpolation's noise can make it far too light.", "The remaining notes are on the crystal's structure and ground state.", "r²SCAN can choose the wrong magnetic order, or give one to a crystal that really has none."], "caution": "Some of these results are doubtful; see the notes after them.", "values": {"electron_mass_mₑ": 13, "electron_masses_by_direction_mₑ": {"at 5° from the normal to the ab plane": 5.5, "at 5° from a": 29, "along b": 50}, "electron_density_of_states_mass_mₑ": 12, "effective_density_of_conduction_states_at_300_K_per_cm3": 9.9e+20, "distance_to_the_next_conduction_band_of_its_spin_eV": 0.0, "hole_mass_mₑ": 27, "hole_masses_by_direction_mₑ": {"along a": 15, "along b": 23, "normal to the ab plane": "over 50"}, "hole_density_of_states_mass_mₑ": 15, "effective_density_of_valence_states_at_300_K_per_cm3": 1.4e+21, "distance_to_the_next_valence_band_of_its_spin_eV": 0.18}, "structure": {"cell": {"a": 9.029, "b": 6.308, "c": 6.09, "beta": 104.77}, "sites": [["K", "4i", 0.1904, 0, 0.5864], ["K", "4i", 0.3774, 0, 0.1388], ["Rh", "2a", 0, 0, 0], ["O", "8j", 0.108, 0.2134, 0.2008]], "relaxed_in": "r²SCAN", "starting_structure": "a guess, made by putting other elements into another crystal's structure, and relaxing or resizing it with learned potentials"}, "ground_state": {"method": "r²SCAN", "program": "dft", "energy_above_hull_meV_per_atom": 0, "magnetic_order": "antiferromagnetic"}, "notes_on_the_results": {"notes": ["Holes: 15.3 mₑ along a, 23.0 along b and 300 normal to the ab plane, with a harmonic mean of 26.7. Their density-of-states mass, with all bands and valleys, is 14.5 mₑ. At the edge's own wavevector, the next band of its spin lies 0.28 eV lower. Among the states within 0.1 eV of the edge, that vertical distance falls to about 0.18 eV.", "HSE06 puts a band edge in another valley, so the masses may differ from these.", "The gap of these bands, 1.22 eV, is well under HSE06's, 2.58, so their edges may be other states than the real ones, or have other shapes.", "The magnetic cell is twice as large as the crystal's primitive cell. That folds the bands, so the next band can be the same one, brought from another wavevector.", "The remaining notes are on the crystal's structure and ground state.", "Without a U, the gap in r²SCAN of a compound with moments on an open d shell can be several times too narrow.", "The ground state leaves out spin–orbit coupling, which is strong on Rh, and can change or remove the moments, and with them the order and any gap."], "on_the_method": {"known_error": "We have no test on magnets or on bands as narrow as its electrons' and holes', whose masses depend strongly on the functional, and whose real carriers often hop as small polarons."}}, "run_times": {"this_property": ["r²SCAN single point with band energies, 5 runs (18 atoms, 120 k-points, spin-polarised): from 29 s (bands at 56 k-points) to 97 s (bands at 320 k-points) on 16 vCPUs, summing to 5.6 min.", "BoltzTraP2, band interpolation and Boltzmann transport (18 atoms, 14 bands, 410 irreducible k-points): 8 s on 4 vCPUs (AMD EPYC).", "Together these used 90 vCPU-minutes."]}}